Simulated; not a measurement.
{"formula": "Fr4CuSb2Cl12", "space_group": "C2/m", "property": "Bader charges", "method": {"name": "r²SCAN+rVV10, with Bader's analysis of the density", "program": "our DFT code", "known_error": "In our tests on over 100 crystals, our DFT code's and VASP's mean charges of an element differed by 0.01 e in the median, and by about 0.3 e at most, in perchlorates, where our DFT code's match a calculation with all the electrons."}, "notes": ["Sites are numbered by element in the order of the structure's list, and are given only where an element's atoms differ by 0.05 e or more.", "A Bader charge is not an oxidation state: in a salt it's usually smaller, and in an alloy it also counts how the atoms share the space.", "Our own script averages the atoms' charges, and gives any maximum of the density on a bond between two like atoms of a non-metal or metalloid to those atoms.", "Electrons between the atoms, as in an electride, count as an atom's unless the density has a maximum there.", "The values leave out spin–orbit coupling.", "The remaining notes are on the crystal's structure and ground state.", "Nearly all the compounds of Fr from which the hull is built are copies of like elements' compounds, so a missing competing phase is likelier than usual.", "Without a U, r²SCAN+rVV10 can turn an insulating oxide or halide with moments into a metal.", "r²SCAN+rVV10 can give a metal moments that are too large, or that the real one lacks, and can choose the wrong order."], "caution": "The crystal's structure or ground state is in some doubt; see the notes after the results.", "structure": {"cell": {"a": 13.045, "b": 7.335, "c": 13.015, "beta": 111.83}, "sites": [["Fr", "4i", 0.1227, 0, 0.3735], ["Fr", "4i", 0.3741, 0, 0.1232], ["Cu", "2a", 0, 0, 0], ["Sb", "4i", 0.2535, 0, 0.7488], ["Cl", "4i", 0.1286, 0, 0.87], ["Cl", "4i", 0.37, 0, 0.6272], ["Cl", "8j", 0.1121, 0.2247, 0.113], ["Cl", "8j", 0.1333, 0.2395, 0.6309]], "relaxed_in": "r²SCAN+rVV10", "starting_structure": "a guess, made by putting other elements into another crystal's structure, with its cell estimated from like compounds, by learned potentials and a fit to DFT's volumes"}, "values": {"mean_charges_e": {"Fr": 0.89, "Cu": 0.9, "Sb": 1.71, "Cl": -0.66}, "charges_of_unlike_sites_e": {"Cl1": -0.7, "Cl2": -0.67, "Cl3": -0.66, "Cl4": -0.62}, "mean_basin_volumes_Å3": {"Fr": 40.3, "Cu": 11.3, "Sb": 18.0, "Cl": 30.7}}, "ground_state": {"method": "r²SCAN+rVV10", "program": "our DFT code", "energy_above_hull_meV_per_atom": 0, "magnetic_order": "ferromagnetic", "kind_of_order_is_decided_in_this_method": false}, "notes_on_the_results": {"notes": ["The remaining notes are on the crystal's structure and ground state.", "The magnetic order is undecided, since no order with opposed spins was tried.", "The ground state's Fermi level lies about 0.5 eV below a gap of about 2.0 eV, with 1 hole between them for every 19 atoms."]}, "run_times": {"this_property": ["Our DFT code, r²SCAN+rVV10 single point with Bader charges (19 atoms, 192 k-points, spin-polarised): 4.5 min on 16 vCPUs (Intel Xeon)."]}}